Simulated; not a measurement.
{"material": "P4/nmm LaCuOSe(101) on P4/mmm Ca₃BN₃(110)", "family": "junctions of semiconductors and insulators", "design": {"substrate": "Ca3BN3", "film": "LaCuOSe", "fit": 1}, "method": "One abrupt interface between two stoichiometric slabs in vacuum, at 0 K, with the film strained to the substrate. Indices are on the axes of each space group's standard setting. Each crystal was relaxed beforehand in r²SCAN+rVV10 in VASP. The learned potential PET-MAD ranked its faces and endings, and with D3 chose the arrangement, and but for magnetic metals and some other magnets set the film's thinning and inner displacements and each slab's far face, which DFT holds as they are. r²SCAN+rVV10 in our DFT code (PAW, 480 eV, dipole correction) relaxed up to 6 Å on each side of the interface, and the same atoms of each slab alone, for up to three pairs of endings. The values are those of the pair with the highest work of separation less the cost of its two cuts, which is the potential's less what the bare slabs gain in DFT. Band edges are those of the unstrained bulk crystals in HSE06, plus any spin–orbit shift from r²SCAN in VASP, lined up by the atoms' potentials in each slab's middle, and followed to the interface along any field there.", "check_against_measurements": {"summary": "The valence offsets were compared with published measurements on 103 pairs, whatever face was measured, and the conduction offsets on 40, many of them derived from measured gaps. They were 0.91 and 0.93 eV off (root mean square). Half of the valence offsets were within 0.38 eV, but 19 missed by over 1 eV, and the worst by 3.9 eV. Sorted afterwards, those with a face that is said to be made neutral by a partly filled plane, or with a warning of a field, did no better than predicting no change, and those with a gap of over 6 eV were about 1.2 eV off. The work and the dipole are unchecked. About a fifth of the library was added after this comparison: most of its magnets, ordered alloys and semimetals, every crystal of over 24 atoms, and those with Pr, Nd or a noble gas.", "properties": {"valence offset": {"bar": "missed, with a mean error in a change of 0.92 eV, against a bar of 0.35 and 1.76 for predicting no change", "least_change_taken_as_resolved": "0.95 eV"}, "conduction offset": {"bar": "missed, with a mean error in a change of 0.70 eV, against a bar of 0.35 and 1.42 for predicting no change", "least_change_taken_as_resolved": "0.95 eV"}}}, "warnings": ["Nothing tests how far the two crystals would react in time, or whether this interface could be grown. Other faces, endings or oxygen contents can give very different values."], "caution": "Some of these results are doubtful; see the notes after them.", "substrate": {"formula": "Ca3BN3", "space_group": "P4/mmm", "lattice_lengths_A": [3.545, 3.545, 8.099], "face": "(110)", "cells_in_the_ending": 1, "outer_planes_before_relaxing": "Ca₃BN₃, Ca₃BN₃ at 2.5 Å", "on_the_relaxed_bare_face": "each element's outermost atom lies at a depth of 0.0 Å for Ca, 0.0 Å for B and 0.1 Å for N", "hse06_gap_eV": 1.29, "r2scan_rvv10_gap_without_spin_orbit_coupling_eV": 0.79, "spin_orbit_coupling_included": false, "bare_ionisation_energy_eV": 2.98, "bare_electron_affinity_eV": 1.69}, "film": {"formula": "LaCuOSe", "space_group": "P4/nmm", "lattice_lengths_A": [4.043, 4.043, 8.748], "face": "(101)", "cells_in_the_ending": 1, "outer_planes_before_relaxing": "La, CuO at 0.5 Å, Se at 1.1 Å, Se at 1.7 Å", "on_the_relaxed_bare_face": "each element's outermost atom lies at a depth of 0.0 Å for La, 0.2 Å for O, 0.8 Å for Se and 1.1 Å for Cu", "note": "The lattice lengths are the unstrained crystal's, and the bare levels the strained film's.", "hse06_gap_eV": 2.62, "r2scan_rvv10_gap_without_spin_orbit_coupling_eV": 1.82, "spin_orbit_coupling_included": true, "bare_ionisation_energy_eV": 3.33, "bare_electron_affinity_eV": 0.71}, "fit": "2 cells of LaCuOSe(101) on 2 of Ca₃BN₃(110), with [010] along [001], in 81.2 Å² and 206 atoms; the film is strained by +4.0% and +0.2% in the plane and −1.3% along its normal", "values": {"valence_offset_eV": -0.19, "conduction_offset_eV": 1.15, "work_of_separation_J_per_m2": 0.97, "shortest_distance_across_A": 1.93, "interface_dipole_eV": 0.17, "alignment": "straddling (type I), with the lower conduction edge in Ca₃BN₃ and the higher valence edge in Ca₃BN₃"}, "standard_errors": {}, "definitions": {"valence_offset_eV": "The film's valence edge less the substrate's.", "conduction_offset_eV": "The film's conduction edge less the substrate's.", "work_of_separation_J_per_m2": "The energy to part the interface into two relaxed slabs, with the film still strained.", "shortest_distance_across_A": "The shortest distance between an atom of the substrate and one of the film.", "interface_dipole_eV": "How far joining raises the film's levels against the substrate's, from where a common vacuum level puts them."}, "search": ["the learned potential PET-MAD, with D3's dispersion, relaxed 32 placings of 2 pairs of endings, and has a work of separation of 1.02 J/m² for this one", "Ca₃BN₃ ends, before relaxing and in one cell of its face, in Ca₃BN₃, Ca₃BN₃ at 2.5 Å", "LaCuOSe ends, before relaxing and in one cell of its face, in La, CuO at 0.5 Å, Se at 1.1 Å, Se at 1.7 Å"], "other_endings": ["in the same DFT with LaCuOSe ending in Se, CuO at 0.6 Å, La at 1.1 Å, La at 1.9 Å, which ranks 0.17 J/m² behind: valence offset −1.04 eV, conduction offset +0.30 eV, dipole +0.99 eV and work of separation 0.79 J/m², with a bare ionisation energy of 5.00 eV for LaCuOSe and La–N nearest across (its joined cell's furthest atom, of Cu, moved 1.11 Å)"], "bonding": "shortest distance across 1.93 Å (Cu–N, the film's atom first); contacts within 1.17 times their covalent radii and 0.7 Å of both atoms' shortest: Cu–N 1.2 per nm² at 1.93 Å, O–Ca 2.5 per nm² at 2.35 Å, La–N 3.7 per nm² at 2.48–2.94 Å, La–B 1.2 per nm² at 2.74 Å, La–Ca 1.2 per nm² at 2.95 Å, Se–Ca 2.5 per nm² at 3.16 Å", "structure": {"cell_A": [[0.0, 8.099, 0.0], [-10.026, 0.0, 0.0], [0.0, 0.0, 53.76]], "symbols": "Ca Ca Ca B N N N Ca Ca Ca B N N N Ca Ca Ca B N N N Ca Ca Ca B N N N Ca Ca Ca B N N N Ca Ca Ca B N N N Ca Ca Ca B N N N Ca Ca Ca B N N N Ca Ca Ca B N N N Ca Ca Ca B N N N Ca Ca Ca B N N N Ca Ca Ca B N N N Ca Ca Ca B N N N Ca Ca Ca B N N N Ca Ca Ca B N N N Ca Ca Ca B N N N Ca Ca Ca B N N N Ca Ca Ca B N N N La Cu O Se Se Cu O La La Cu O Se Se Cu O La La Cu O Se Se Cu O La La Cu O Se Se Cu O La La Cu O Se Se Cu O La La Cu O Se Se Cu O La La Cu O Se Se Cu O La La Cu O Se Se Cu O La La Cu O Se Se Cu O La La Cu O Se Se Cu O La", "substrate_atoms": 126, "positions_from_the_learned_potential_A": [[-5.01, 8.1, 7.35], [-2.5, 2.19, 7.22], [-2.5, 5.9, 7.22], [-5.01, 4.04, 7.22], [-2.51, 8.09, 7.33], [-5.02, 2.69, 7.27], [-5.01, 5.39, 7.28], [-2.51, 8.1, 9.78], [-5.01, 2.27, 9.73], [-5.01, 5.83, 9.73], [-2.51, 4.05, 9.73], [-5.01, 8.1, 9.74], [-2.51, 2.71, 9.74], [-2.5, 5.39, 9.74], [-5.01, 0.0, 12.24], [-2.51, 2.25, 12.24], [-2.51, 5.85, 12.24], [-5.01, 4.05, 12.24], [-2.51, 0.0, 12.24], [-5.01, 2.7, 12.24], [-5.01, 5.4, 12.24], [-2.51, 0.0, 14.75], [-5.01, 2.25, 14.75], [-5.01, 5.85, 14.75], [-2.51, 4.05, 14.75], [-5.01, 0.0, 14.75], [-2.51, 2.7, 14.75], [-2.51, 5.4, 14.75], [-5.01, 0.0, 17.25], [-2.51, 2.25, 17.25], [-2.51, 5.85, 17.25], [-5.01, 4.05, 17.25], [-2.51, 0.0, 17.25], [-5.01, 2.7, 17.25], [-5.01, 5.4, 17.25], [-2.51, 0.0, 19.76], [-5.01, 2.25, 19.76], [-5.01, 5.85, 19.76], [-2.51, 4.05, 19.76], [-5.01, 0.0, 19.76], [-2.51, 2.7, 19.76], [-2.51, 5.4, 19.76], [-5.01, 0.0, 22.27], [-2.51, 2.25, 22.27], [-2.51, 5.85, 22.27], [-5.01, 4.05, 22.27], [-2.51, 0.0, 22.27], [-5.01, 2.7, 22.27], [-5.01, 5.4, 22.27], [-2.48, 0.0, 24.74], [-5.0, 2.29, 24.7], [-5.0, 5.81, 24.7], [-2.49, 4.05, 24.78], [-5.04, 8.1, 24.69], [-2.5, 2.7, 24.78], [-2.5, 5.4, 24.77], [-5.11, 8.09, 26.89], [-2.4, 2.24, 27.38], [-2.4, 5.86, 27.38], [-5.01, 4.05, 27.02], [-2.66, 8.1, 27.38], [-4.99, 2.72, 27.13], [-4.99, 5.39, 27.13], [-10.02, 8.1, 7.35], [-7.52, 2.19, 7.22], [-7.52, 5.9, 7.22], [-0.0, 4.04, 7.22], [-7.52, 8.09, 7.33], [-0.01, 2.69, 7.27], [-10.02, 5.39, 7.28], [-7.52, 8.1, 9.78], [-10.03, 2.27, 9.73], [-10.02, 5.83, 9.73], [-7.52, 4.05, 9.73], [-10.03, 8.1, 9.74], [-7.52, 2.71, 9.74], [-7.52, 5.39, 9.74], [0.0, 0.0, 12.24], [-7.52, 2.25, 12.24], [-7.52, 5.85, 12.24], [0.0, 4.05, 12.24], [-7.52, 0.0, 12.24], [0.0, 2.7, 12.24], [0.0, 5.4, 12.24], [-7.52, 0.0, 14.75], [0.0, 2.25, 14.75], [0.0, 5.85, 14.75], [-7.52, 4.05, 14.75], [0.0, 0.0, 14.75], [-7.52, 2.7, 14.75], [-7.52, 5.4, 14.75], [-10.03, 0.0, 17.25], [-7.52, 2.25, 17.25], [-7.52, 5.85, 17.25], [-10.03, 4.05, 17.25], [-7.52, 0.0, 17.25], [-10.03, 2.7, 17.25], [-10.03, 5.4, 17.25], [-7.52, 0.0, 19.76], [-10.03, 2.25, 19.76], [-10.03, 5.85, 19.76], [-7.52, 4.05, 19.76], [-10.03, 0.0, 19.76], [-7.52, 2.7, 19.76], [-7.52, 5.4, 19.76], [-10.03, 0.0, 22.27], [-7.52, 2.25, 22.27], [-7.52, 5.85, 22.27], [-10.03, 4.05, 22.27], [-7.52, 0.0, 22.27], [-10.03, 2.7, 22.27], [-10.03, 5.4, 22.27], [-7.57, 0.0, 24.74], [-10.01, 2.28, 24.8], [-10.01, 5.82, 24.8], [-7.51, 4.05, 24.79], [-0.02, 0.0, 24.87], [-7.51, 2.7, 24.79], [-7.5, 5.4, 24.79], [-10.01, 0.0, 27.31], [-7.54, 2.28, 27.41], [-7.54, 5.83, 27.41], [-9.99, 4.05, 27.28], [-7.54, 0.0, 27.28], [-9.99, 2.7, 27.21], [-9.99, 5.4, 27.2], [-9.19, 2.02, 46.54], [-5.46, 2.02, 45.53], [-0.15, 4.04, 46.31], [-6.77, 4.05, 45.73], [-3.12, 2.02, 45.04], [-4.35, 4.05, 44.29], [-9.64, 2.02, 44.39], [-0.81, 4.04, 43.95], [-7.65, 2.01, 43.05], [-3.74, 2.03, 42.61], [-8.81, 4.04, 42.59], [-5.18, 4.05, 41.96], [-1.55, 2.02, 41.37], [-2.94, 4.04, 40.81], [-7.94, 2.02, 40.77], [-9.06, 4.03, 40.23], [-5.93, 2.03, 39.5], [-2.04, 2.03, 38.92], [-7.06, 4.05, 38.96], [-3.43, 4.06, 38.36], [-9.81, 2.02, 37.75], [-1.18, 4.04, 37.19], [-6.17, 2.02, 37.15], [-7.29, 4.03, 36.61], [-4.17, 2.03, 35.88], [-0.27, 2.03, 35.3], [-5.29, 4.05, 35.34], [-1.67, 4.06, 34.74], [-8.08, 2.01, 34.13], [-9.45, 4.05, 33.49], [-4.44, 2.02, 33.54], [-5.6, 4.05, 33.1], [-2.37, 2.06, 32.19], [-8.89, 1.95, 31.74], [-3.62, 4.05, 31.83], [-0.1, 4.05, 31.11], [-6.59, 1.98, 30.46], [-7.82, 4.05, 30.51], [-2.97, 2.19, 29.73], [-4.34, 4.05, 29.68], [-9.19, 6.07, 46.54], [-5.46, 6.07, 45.53], [-0.15, 8.09, 46.31], [-6.77, 8.1, 45.73], [-3.12, 6.07, 45.04], [-4.35, 0.0, 44.29], [-9.64, 6.06, 44.39], [-0.81, 8.09, 43.95], [-7.65, 6.06, 43.05], [-3.74, 6.08, 42.61], [-8.81, 8.09, 42.59], [-5.18, 8.1, 41.96], [-1.55, 6.07, 41.37], [-2.94, 8.09, 40.81], [-7.94, 6.07, 40.77], [-9.06, 8.08, 40.23], [-5.93, 6.08, 39.5], [-2.04, 6.08, 38.92], [-7.06, 8.09, 38.96], [-3.43, 0.01, 38.36], [-9.81, 6.07, 37.75], [-1.18, 8.09, 37.19], [-6.17, 6.07, 37.15], [-7.29, 8.08, 36.61], [-4.17, 6.08, 35.88], [-0.27, 6.08, 35.3], [-5.29, 8.09, 35.34], [-1.67, 0.01, 34.74], [-8.08, 6.09, 34.13], [-9.56, 0.0, 33.42], [-4.44, 6.08, 33.54], [-5.55, 0.0, 33.04], [-2.37, 6.04, 32.19], [-8.89, 6.16, 31.74], [-3.48, 8.1, 31.8], [-0.13, 0.0, 30.97], [-6.59, 6.12, 30.46], [-7.17, 0.0, 29.16], [-2.97, 5.9, 29.73], [-3.74, 0.0, 29.55]], "relaxed_positions_A": [[-5.01, 8.1, 7.35], [-2.5, 2.19, 7.22], [-2.5, 5.9, 7.22], [-5.01, 4.04, 7.22], [-2.51, 8.09, 7.33], [-5.02, 2.69, 7.27], [-5.01, 5.39, 7.28], [-2.51, 8.1, 9.78], [-5.01, 2.27, 9.73], [-5.01, 5.83, 9.73], [-2.51, 4.05, 9.73], [-5.01, 8.1, 9.74], [-2.51, 2.71, 9.74], [-2.5, 5.39, 9.74], [-5.01, 0.0, 12.24], [-2.51, 2.25, 12.24], [-2.51, 5.85, 12.24], [-5.01, 4.05, 12.24], [-2.51, 0.0, 12.24], [-5.01, 2.7, 12.24], [-5.01, 5.4, 12.24], [-2.51, 0.0, 14.75], [-5.01, 2.25, 14.75], [-5.01, 5.85, 14.75], [-2.51, 4.05, 14.75], [-5.01, 0.0, 14.75], [-2.51, 2.7, 14.75], [-2.51, 5.4, 14.75], [-5.01, 0.0, 17.25], [-2.51, 2.25, 17.25], [-2.51, 5.85, 17.25], [-5.01, 4.05, 17.25], [-2.51, 0.0, 17.25], [-5.01, 2.7, 17.25], [-5.01, 5.4, 17.25], [-2.51, 0.0, 19.76], [-5.01, 2.25, 19.76], [-5.01, 5.85, 19.76], [-2.51, 4.05, 19.76], [-5.01, 0.0, 19.76], [-2.51, 2.7, 19.76], [-2.51, 5.4, 19.76], [-5.01, 0.0, 22.27], [-2.51, 2.25, 22.27], [-2.51, 5.85, 22.27], [-5.01, 4.05, 22.27], [-2.51, 0.0, 22.27], [-5.01, 2.7, 22.27], [-5.01, 5.4, 22.27], [-2.47, 0.0, 24.77], [-5.0, 2.28, 24.71], [-5.0, 5.82, 24.71], [-2.49, 4.05, 24.77], [-5.04, 8.1, 24.7], [-2.49, 2.7, 24.76], [-2.49, 5.4, 24.76], [-5.09, 8.1, 26.89], [-2.38, 2.24, 27.44], [-2.38, 5.86, 27.44], [-5.02, 4.05, 27.01], [-2.65, 8.1, 27.35], [-4.99, 2.71, 27.12], [-4.99, 5.39, 27.12], [-10.02, 8.1, 7.35], [-7.52, 2.19, 7.22], [-7.52, 5.9, 7.22], [-0.0, 4.04, 7.22], [-7.52, 8.09, 7.33], [-0.01, 2.69, 7.27], [-10.02, 5.39, 7.28], [-7.52, 8.1, 9.78], [-10.03, 2.27, 9.73], [-10.02, 5.83, 9.73], [-7.52, 4.05, 9.73], [-10.03, 8.1, 9.74], [-7.52, 2.71, 9.74], [-7.52, 5.39, 9.74], [0.0, 0.0, 12.24], [-7.52, 2.25, 12.24], [-7.52, 5.85, 12.24], [0.0, 4.05, 12.24], [-7.52, 0.0, 12.24], [0.0, 2.7, 12.24], [0.0, 5.4, 12.24], [-7.52, 0.0, 14.75], [0.0, 2.25, 14.75], [0.0, 5.85, 14.75], [-7.52, 4.05, 14.75], [0.0, 0.0, 14.75], [-7.52, 2.7, 14.75], [-7.52, 5.4, 14.75], [-10.03, 0.0, 17.25], [-7.52, 2.25, 17.25], [-7.52, 5.85, 17.25], [-10.03, 4.05, 17.25], [-7.52, 0.0, 17.25], [-10.03, 2.7, 17.25], [-10.03, 5.4, 17.25], [-7.52, 0.0, 19.76], [-10.03, 2.25, 19.76], [-10.03, 5.85, 19.76], [-7.52, 4.05, 19.76], [-10.03, 0.0, 19.76], [-7.52, 2.7, 19.76], [-7.52, 5.4, 19.76], [-10.03, 0.0, 22.27], [-7.52, 2.25, 22.27], [-7.52, 5.85, 22.27], [-10.03, 4.05, 22.27], [-7.52, 0.0, 22.27], [-10.03, 2.7, 22.27], [-10.03, 5.4, 22.27], [-7.57, 0.0, 24.75], [-10.01, 2.27, 24.8], [-10.01, 5.82, 24.8], [-7.5, 4.05, 24.78], [-0.01, 0.0, 24.87], [-7.5, 2.7, 24.77], [-7.5, 5.4, 24.77], [-10.0, 0.0, 27.34], [-7.53, 2.28, 27.44], [-7.53, 5.82, 27.44], [-9.97, 4.05, 27.26], [-7.52, 0.0, 27.29], [-9.97, 2.7, 27.19], [-9.97, 5.4, 27.19], [-9.22, 2.02, 46.55], [-5.49, 2.03, 45.54], [-0.18, 4.04, 46.32], [-6.8, 4.05, 45.74], [-3.14, 2.02, 45.04], [-4.38, 4.05, 44.29], [-9.67, 2.02, 44.4], [-0.83, 4.04, 43.96], [-7.68, 2.01, 43.06], [-3.76, 2.03, 42.62], [-8.83, 4.04, 42.6], [-5.21, 4.05, 41.97], [-1.57, 2.02, 41.38], [-2.97, 4.05, 40.82], [-7.96, 2.02, 40.78], [-9.08, 4.03, 40.24], [-5.96, 2.03, 39.51], [-2.06, 2.03, 38.93], [-7.08, 4.05, 38.97], [-3.46, 4.06, 38.37], [-9.83, 2.02, 37.76], [-1.2, 4.05, 37.19], [-6.2, 2.02, 37.16], [-7.32, 4.03, 36.62], [-4.2, 2.03, 35.89], [-0.3, 2.03, 35.31], [-5.32, 4.05, 35.35], [-1.69, 4.06, 34.75], [-8.1, 2.01, 34.14], [-9.52, 4.05, 33.45], [-4.48, 2.02, 33.53], [-5.64, 4.05, 33.1], [-2.4, 2.06, 32.19], [-8.96, 1.98, 31.79], [-3.64, 4.05, 31.81], [-0.15, 4.05, 31.06], [-6.62, 1.99, 30.46], [-7.88, 4.05, 30.55], [-3.01, 2.19, 29.7], [-4.39, 4.05, 29.67], [-9.22, 6.07, 46.55], [-5.49, 6.08, 45.54], [-0.18, 8.09, 46.32], [-6.8, 8.1, 45.74], [-3.14, 6.07, 45.04], [-4.38, 0.0, 44.29], [-9.67, 6.07, 44.4], [-0.83, 8.09, 43.96], [-7.68, 6.06, 43.06], [-3.76, 6.08, 42.62], [-8.83, 8.09, 42.6], [-5.21, 8.1, 41.97], [-1.57, 6.07, 41.38], [-2.97, 8.1, 40.82], [-7.96, 6.07, 40.78], [-9.08, 8.08, 40.24], [-5.96, 6.08, 39.51], [-2.06, 6.08, 38.93], [-7.08, 8.1, 38.97], [-3.46, 0.01, 38.37], [-9.83, 6.07, 37.76], [-1.2, 8.1, 37.19], [-6.2, 6.07, 37.16], [-7.32, 8.08, 36.62], [-4.2, 6.08, 35.89], [-0.3, 6.08, 35.31], [-5.32, 8.1, 35.35], [-1.69, 0.01, 34.75], [-8.1, 6.08, 34.14], [-9.57, -0.0, 33.41], [-4.48, 6.08, 33.53], [-5.6, 0.0, 33.03], [-2.4, 6.04, 32.19], [-8.96, 6.12, 31.79], [-3.53, 8.1, 31.78], [-0.13, 0.0, 30.95], [-6.63, 6.11, 30.46], [-7.17, 0.0, 29.19], [-3.01, 5.91, 29.7], [-3.81, 0.0, 29.55]], "largest_force_eV_per_A": 0.017}, "notes_on_the_results": {"warnings": ["In the slab of LaCuOSe, the elements' potentials have shifted from the bulk's by amounts that differ by 0.45 eV, and their mean places its edges.", "The crystals have begun to react or mix, and the values include that. These atoms have lost at least half of their shortest bonds to their own crystal, and are bonded to the other: 1 Cu of LaCuOSe (from Cu to N)."]}, "run_times": ["structure search with the learned potential PET-MAD and D3 (206 atoms): 865 s on 16 vCPUs (AMD EPYC).", "r²SCAN+rVV10 potentials and edges of a bulk crystal in our DFT code, 2 runs (7 to 8 atoms): 4 to 5 s each on 16 vCPUs (AMD EPYC).", "HSE06 band edges of a bulk crystal in our DFT code, 2 runs (7 to 8 atoms): 14 to 16 s each on 16 vCPUs (Intel Xeon).", "r²SCAN+rVV10 relaxation of a slab in our DFT code, 5 runs (80 to 206 atoms): 68 to 915 s each on 16 vCPUs (AMD EPYC, Intel Xeon).", "r²SCAN+rVV10 single point of a slab in our DFT code, 5 runs (80 to 206 atoms): 84 to 611 s each on 16 vCPUs (AMD EPYC, Intel Xeon)."]}